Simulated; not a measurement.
{"material": "R-3m Sr₂NI(10-11) on Pna2₁ ZnCl₂(110)", "family": "junctions of semiconductors and insulators", "design": {"substrate": "ZnCl2", "film": "Sr2NI", "fit": 1}, "method": "One abrupt interface between two stoichiometric slabs in vacuum, at 0 K, with the film strained to the substrate. Indices are on the axes of each space group's standard setting. Each crystal was relaxed beforehand in r²SCAN+rVV10 in VASP. The learned potential PET-MAD ranked its faces and endings, and with D3 chose the arrangement, and but for magnetic metals and some other magnets set the film's thinning and inner displacements and each slab's far face, which DFT holds as they are. r²SCAN+rVV10 in our DFT code (PAW, 480 eV, dipole correction) relaxed up to 6 Å on each side of the interface, and the same atoms of each slab alone, for up to three pairs of endings. The values are those of the pair with the highest work of separation less the cost of its two cuts, which is the potential's less what the bare slabs gain in DFT. Band edges are those of the unstrained bulk crystals in HSE06, plus any spin–orbit shift from r²SCAN in VASP, lined up by the atoms' potentials in each slab's middle, and followed to the interface along any field there.", "check_against_measurements": {"summary": "The valence offsets were compared with published measurements on 103 pairs, whatever face was measured, and the conduction offsets on 40, many of them derived from measured gaps. They were 0.91 and 0.93 eV off (root mean square). Half of the valence offsets were within 0.38 eV, but 19 missed by over 1 eV, and the worst by 3.9 eV. Sorted afterwards, those with a face that is said to be made neutral by a partly filled plane, or with a warning of a field, did no better than predicting no change, and those with a gap of over 6 eV were about 1.2 eV off. The work and the dipole are unchecked. About a fifth of the library was added after this comparison: most of its magnets, ordered alloys and semimetals, every crystal of over 24 atoms, and those with Pr, Nd or a noble gas.", "properties": {"valence offset": {"bar": "missed, with a mean error in a change of 0.92 eV, against a bar of 0.35 and 1.76 for predicting no change", "least_change_taken_as_resolved": "0.95 eV"}, "conduction offset": {"bar": "missed, with a mean error in a change of 0.70 eV, against a bar of 0.35 and 1.42 for predicting no change", "least_change_taken_as_resolved": "0.95 eV"}}}, "known_limit": "Our DFT code often warns that a k-mesh, which is shifted off Γ, lacks the crystal's symmetry. For 107 bulk crystals with that warning, the HSE06 gaps were within 0.1 eV of VASP's. Its effect on the slabs is untested.", "warnings": ["Nothing tests how far the two crystals would react in time, or whether this interface could be grown. Other faces, endings or oxygen contents can give very different values."], "caution": "Some of these results are doubtful; see the notes after them.", "substrate": {"formula": "ZnCl2", "space_group": "Pna2_1", "lattice_lengths_A": [6.367, 7.531, 6.056], "face": "(110)", "cells_in_the_ending": 1, "outer_planes_before_relaxing": "Cl, Cl at 0.8 Å, ZnCl at 1.2 Å, ZnCl at 2.0 Å", "on_the_relaxed_bare_face": "each element's outermost atom lies at a depth of 0.0 Å for Cl and 1.8 Å for Zn", "hse06_gap_eV": 5.57, "r2scan_rvv10_gap_without_spin_orbit_coupling_eV": 4.61, "spin_orbit_coupling_included": true, "bare_ionisation_energy_eV": 9.31, "bare_electron_affinity_eV": 3.74}, "film": {"formula": "Sr2NI", "space_group": "R-3m", "lattice_lengths_A": [4.003, 4.003, 23.135], "face": "(10-11)", "cells_in_the_ending": 2, "outer_planes_before_relaxing": "I, Sr₂ at 0.8 Å, N₂ at 1.7 Å, Sr₂ at 2.7 Å", "on_the_relaxed_bare_face": "each element's outermost atom lies at a depth of 0.0 Å for I, 1.4 Å for Sr and 2.4 Å for N", "note": "The lattice lengths are the unstrained crystal's, and the bare levels the strained film's.", "hse06_gap_eV": 2.8, "r2scan_rvv10_gap_without_spin_orbit_coupling_eV": 2.2, "spin_orbit_coupling_included": true, "bare_ionisation_energy_eV": 4.34, "bare_electron_affinity_eV": 1.54}, "fit": "4 cells of Sr₂NI(10-11) on 2 of ZnCl₂(110), with [2-31-1] along [1-10], in 119.4 Å² and 192 atoms; the film is strained by +0.2% and −4.5% in the plane and +1.4% along its normal", "values": {"valence_offset_eV": 4.24, "conduction_offset_eV": 1.47, "work_of_separation_J_per_m2": 0.55, "shortest_distance_across_A": 2.51, "interface_dipole_eV": -0.74, "alignment": "staggered (type II), with the lower conduction edge in ZnCl₂ and the higher valence edge in Sr₂NI"}, "standard_errors": {}, "definitions": {"valence_offset_eV": "The film's valence edge less the substrate's.", "conduction_offset_eV": "The film's conduction edge less the substrate's.", "work_of_separation_J_per_m2": "The energy to part the interface into two relaxed slabs, with the film still strained.", "shortest_distance_across_A": "The shortest distance between an atom of the substrate and one of the film.", "interface_dipole_eV": "How far joining raises the film's levels against the substrate's, from where a common vacuum level puts them."}, "search": ["the learned potential PET-MAD, with D3's dispersion, relaxed 64 placings of 2 pairs of endings, and has a work of separation of 0.69 J/m² for this one", "ZnCl₂ ends, before relaxing and in one cell of its face, in Cl, Cl at 0.8 Å, ZnCl at 1.2 Å, ZnCl at 2.0 Å", "Sr₂NI(10-11) is made neutral by a partly filled outer plane, and ends, before relaxing and in 2 cells of its face, in I, Sr₂ at 0.8 Å, N₂ at 1.7 Å, Sr₂ at 2.7 Å"], "other_endings": ["in the same DFT with ZnCl₂ ending in Cl, Cl at 1.2 Å, ZnCl at 1.7 Å, ZnCl at 2.4 Å, which ranks 0.08 J/m² behind: valence offset +4.80 eV, conduction offset +2.03 eV, dipole −0.69 eV and work of separation 0.46 J/m², with a bare ionisation energy of 9.83 eV for ZnCl₂ and I–Zn nearest across (its joined cell's furthest atom, of I, moved 1.11 Å; less sure, for charge in r²SCAN's own bands)"], "bonding": "shortest distance across 2.51 Å (I–Zn, the film's atom first); contacts within 1.17 times their covalent radii and 0.7 Å of both atoms' shortest: I–Zn 1.7 per nm² at 2.51 Å, Sr–Cl 4.2 per nm² at 3.02–3.37 Å", "structure": {"cell_A": [[0.0, 9.862, 0.0], [-12.112, 0.0, 0.0], [0.0, 0.0, 56.0]], "symbols": "Cl Cl Zn Cl Cl Zn Zn Cl Cl Zn Cl Cl Cl Cl Zn Cl Cl Zn Zn Cl Cl Zn Cl Cl Cl Cl Zn Cl Cl Zn Zn Cl Cl Zn Cl Cl Cl Cl Zn Cl Cl Zn Zn Cl Cl Zn Cl Cl Cl Cl Zn Cl Cl Zn Zn Cl Cl Zn Cl Cl Cl Cl Zn Cl Cl Zn Zn Cl Cl Zn Cl Cl Cl Cl Zn Cl Cl Zn Zn Cl Cl Zn Cl Cl Cl Cl Zn Cl Cl Zn Zn Cl Cl Zn Cl Cl I Sr Sr N N Sr Sr I I Sr Sr N N Sr Sr I I Sr Sr N N Sr Sr I I Sr Sr N N Sr Sr I I Sr Sr N N Sr Sr I I Sr Sr N N Sr Sr I I Sr Sr N N Sr Sr I I Sr Sr N N Sr Sr I I Sr Sr N N Sr Sr I I Sr Sr N N Sr Sr I I Sr Sr N N Sr Sr I I Sr Sr N N Sr Sr I", "substrate_atoms": 96, "positions_from_the_learned_potential_A": [[-5.1, 5.27, 7.18], [-2.27, 9.8, 8.09], [-3.27, 1.63, 9.04], [-5.4, 1.96, 8.61], [-2.1, 6.22, 9.07], [-11.89, 6.14, 8.99], [-2.93, 8.18, 9.66], [-5.19, 8.26, 9.66], [-2.33, 2.98, 10.5], [-0.03, 2.9, 10.58], [-5.34, 4.96, 10.96], [-2.28, 9.14, 11.64], [-5.37, 1.44, 12.17], [-2.27, 5.75, 12.96], [-3.04, 7.85, 13.36], [-5.31, 7.79, 13.41], [-2.28, 2.26, 14.12], [-0.01, 2.23, 14.18], [-3.04, 4.36, 14.57], [-5.31, 4.32, 14.64], [-2.28, 8.65, 15.35], [-0.01, 8.59, 15.4], [-5.3, 0.83, 15.8], [-2.27, 5.1, 16.58], [-5.3, 7.23, 17.04], [-2.27, 1.64, 17.82], [-3.04, 3.74, 18.22], [-5.31, 3.68, 18.27], [-2.28, 8.01, 18.98], [-0.01, 7.98, 19.05], [-3.04, 0.25, 19.44], [-5.31, 0.21, 19.5], [-2.28, 4.54, 20.21], [-0.01, 4.48, 20.26], [-5.3, 6.58, 20.66], [-2.28, 0.94, 21.51], [-5.17, 3.27, 22.0], [-2.34, 7.42, 23.12], [-3.15, 9.53, 23.2], [-5.39, 9.67, 23.3], [-2.14, 4.18, 24.82], [-11.97, 4.42, 25.23], [-3.07, 6.29, 24.93], [-5.35, 6.17, 24.62], [-2.05, 0.81, 24.84], [-0.29, 1.44, 23.4], [-5.48, 2.85, 25.69], [-2.88, 6.75, 27.14], [-11.15, 5.27, 7.18], [-8.32, 9.8, 8.09], [-9.32, 1.63, 9.04], [-11.46, 1.96, 8.61], [-8.16, 6.22, 9.07], [-5.83, 6.14, 8.99], [-8.98, 8.18, 9.66], [-11.25, 8.26, 9.66], [-8.39, 2.98, 10.5], [-6.09, 2.9, 10.58], [-11.4, 4.96, 10.96], [-8.34, 9.14, 11.64], [-11.42, 1.44, 12.17], [-8.33, 5.75, 12.96], [-9.1, 7.85, 13.36], [-11.37, 7.79, 13.41], [-8.34, 2.26, 14.12], [-6.07, 2.23, 14.18], [-9.1, 4.36, 14.57], [-11.37, 4.32, 14.64], [-8.34, 8.65, 15.35], [-6.07, 8.59, 15.4], [-11.36, 0.83, 15.8], [-8.33, 5.1, 16.58], [-11.36, 7.23, 17.04], [-8.33, 1.64, 17.82], [-9.1, 3.74, 18.22], [-11.37, 3.68, 18.27], [-8.34, 8.01, 18.98], [-6.07, 7.98, 19.05], [-9.1, 0.25, 19.44], [-11.37, 0.21, 19.5], [-8.34, 4.54, 20.21], [-6.07, 4.48, 20.26], [-11.36, 6.58, 20.66], [-8.36, 1.12, 21.45], [-11.61, 3.16, 22.13], [-8.2, 7.54, 22.64], [-9.07, 9.6, 23.05], [-11.32, 9.35, 23.08], [-8.31, 4.03, 23.75], [-6.05, 4.12, 23.87], [-8.96, 6.16, 24.25], [-11.24, 6.16, 24.05], [-8.38, 0.4, 25.2], [-6.09, 0.69, 25.26], [-11.18, 2.28, 25.32], [-8.32, 6.61, 26.34], [-1.35, 2.85, 48.82], [-1.31, 5.96, 47.46], [-4.42, 8.53, 47.48], [-2.15, 8.16, 46.44], [-11.22, 5.72, 46.4], [-2.65, 0.84, 45.81], [-11.78, 8.17, 45.65], [-2.63, 4.16, 45.01], [-5.64, 6.6, 45.06], [-2.62, 7.57, 44.05], [-11.66, 5.08, 44.03], [-3.19, 0.11, 43.13], [-0.16, 7.5, 43.15], [-9.86, 7.4, 42.24], [-0.77, 0.0, 42.24], [-3.78, 5.83, 41.45], [-0.75, 3.37, 41.45], [-3.75, 9.2, 40.66], [-0.72, 6.73, 40.66], [-10.44, 6.65, 39.71], [-1.35, 9.12, 39.71], [-11.07, 9.04, 38.76], [-1.99, 1.64, 38.76], [-4.99, 7.47, 37.97], [-1.96, 5.01, 37.97], [-11.02, 5.9, 37.18], [-1.93, 8.37, 37.18], [-11.65, 8.29, 36.24], [-2.57, 0.9, 36.24], [-6.23, 5.75, 35.29], [-3.2, 3.28, 35.29], [-0.15, 4.18, 34.5], [-3.18, 6.65, 34.5], [-0.12, 7.54, 33.71], [-3.15, 0.15, 33.71], [-0.73, 0.05, 32.84], [-9.82, 7.45, 32.86], [-1.34, 2.45, 31.86], [-4.35, 4.91, 31.85], [-1.33, 5.83, 30.94], [-4.33, 8.25, 30.91], [-1.26, 9.18, 30.21], [-10.34, 6.74, 30.32], [-1.82, 1.77, 29.51], [-4.89, 4.2, 29.53], [-2.72, 3.89, 28.3], [-5.81, 6.23, 28.23], [-11.6, 4.94, 27.71], [-7.41, 7.78, 48.82], [-7.37, 1.03, 47.46], [-10.48, 3.6, 47.48], [-8.2, 3.23, 46.44], [-5.16, 0.79, 46.4], [-8.7, 5.77, 45.81], [-5.73, 3.24, 45.65], [-8.69, 9.09, 45.01], [-11.7, 1.67, 45.06], [-8.68, 2.64, 44.05], [-5.61, 0.15, 44.03], [-9.24, 5.04, 43.13], [-6.22, 2.57, 43.15], [-3.8, 2.47, 42.24], [-6.83, 4.93, 42.24], [-9.83, 0.9, 41.45], [-6.8, 8.3, 41.45], [-9.8, 4.26, 40.66], [-6.77, 1.8, 40.66], [-4.38, 1.72, 39.71], [-7.41, 4.19, 39.71], [-5.02, 4.11, 38.76], [-8.04, 6.57, 38.76], [-11.05, 2.54, 37.97], [-8.02, 0.08, 37.97], [-4.96, 0.97, 37.18], [-7.99, 3.44, 37.18], [-5.6, 3.36, 36.24], [-8.62, 5.83, 36.24], [-0.18, 0.81, 35.29], [-9.26, 8.21, 35.29], [-6.21, 9.11, 34.5], [-9.23, 1.72, 34.5], [-6.18, 2.61, 33.71], [-9.2, 5.08, 33.71], [-6.79, 4.96, 32.87], [-3.77, 2.5, 32.85], [-7.36, 7.4, 31.91], [-10.41, 9.86, 31.87], [-7.39, 0.89, 30.82], [-10.39, 3.32, 30.97], [-7.33, 4.27, 30.34], [-4.3, 1.77, 30.23], [-7.89, 6.68, 29.65], [-10.9, 9.22, 29.51], [-8.69, 8.72, 28.35], [-11.74, 1.5, 28.38], [-5.34, 9.53, 27.47]], "relaxed_positions_A": [[-5.1, 5.27, 7.18], [-2.27, 9.8, 8.09], [-3.27, 1.63, 9.04], [-5.4, 1.96, 8.61], [-2.1, 6.22, 9.07], [-11.89, 6.14, 8.99], [-2.93, 8.18, 9.66], [-5.19, 8.26, 9.66], [-2.33, 2.98, 10.5], [-0.03, 2.9, 10.58], [-5.34, 4.96, 10.96], [-2.28, 9.14, 11.64], [-5.37, 1.44, 12.17], [-2.27, 5.75, 12.96], [-3.04, 7.85, 13.36], [-5.31, 7.79, 13.41], [-2.28, 2.26, 14.12], [-0.01, 2.23, 14.18], [-3.04, 4.36, 14.57], [-5.31, 4.32, 14.64], [-2.28, 8.65, 15.35], [-0.01, 8.59, 15.4], [-5.3, 0.83, 15.8], [-2.27, 5.1, 16.58], [-5.3, 7.23, 17.04], [-2.27, 1.64, 17.82], [-3.04, 3.74, 18.22], [-5.31, 3.68, 18.27], [-2.28, 8.01, 18.98], [-0.01, 7.98, 19.05], [-3.04, 0.25, 19.44], [-5.31, 0.21, 19.5], [-2.28, 4.54, 20.21], [-0.01, 4.48, 20.26], [-5.3, 6.58, 20.66], [-2.3, 0.95, 21.46], [-5.18, 3.25, 21.94], [-2.31, 7.44, 23.09], [-3.13, 9.54, 23.21], [-5.37, 9.68, 23.24], [-2.1, 4.19, 24.65], [-12.01, 4.5, 25.28], [-3.09, 6.25, 24.88], [-5.35, 6.19, 24.43], [-2.0, 0.82, 24.8], [-0.2, 1.48, 23.48], [-5.38, 2.83, 25.59], [-2.89, 6.72, 27.03], [-11.15, 5.27, 7.18], [-8.32, 9.8, 8.09], [-9.32, 1.63, 9.04], [-11.46, 1.96, 8.61], [-8.16, 6.22, 9.07], [-5.83, 6.14, 8.99], [-8.98, 8.18, 9.66], [-11.25, 8.26, 9.66], [-8.39, 2.98, 10.5], [-6.09, 2.9, 10.58], [-11.4, 4.96, 10.96], [-8.34, 9.14, 11.64], [-11.42, 1.44, 12.17], [-8.33, 5.75, 12.96], [-9.1, 7.85, 13.36], [-11.37, 7.79, 13.41], [-8.34, 2.26, 14.12], [-6.07, 2.23, 14.18], [-9.1, 4.36, 14.57], [-11.37, 4.32, 14.64], [-8.34, 8.65, 15.35], [-6.07, 8.59, 15.4], [-11.36, 0.83, 15.8], [-8.33, 5.1, 16.58], [-11.36, 7.23, 17.04], [-8.33, 1.64, 17.82], [-9.1, 3.74, 18.22], [-11.37, 3.68, 18.27], [-8.34, 8.01, 18.98], [-6.07, 7.98, 19.05], [-9.1, 0.25, 19.44], [-11.37, 0.21, 19.5], [-8.34, 4.54, 20.21], [-6.07, 4.48, 20.26], [-11.36, 6.58, 20.66], [-8.33, 1.1, 21.41], [-11.54, 3.07, 21.98], [-8.21, 7.52, 22.59], [-9.04, 9.57, 23.05], [-11.31, 9.37, 23.01], [-8.29, 4.02, 23.69], [-6.05, 4.11, 23.86], [-8.95, 6.14, 24.26], [-11.22, 6.12, 23.96], [-8.37, 0.45, 25.1], [-6.07, 0.65, 25.25], [-11.14, 2.35, 25.28], [-8.26, 6.63, 26.29], [-1.37, 2.86, 48.89], [-1.33, 5.97, 47.53], [-4.44, 8.54, 47.55], [-2.16, 8.17, 46.51], [-11.23, 5.73, 46.47], [-2.67, 0.85, 45.88], [-11.8, 8.18, 45.72], [-2.65, 4.17, 45.07], [-5.66, 6.61, 45.13], [-2.64, 7.58, 44.12], [-11.68, 5.09, 44.1], [-3.2, 0.12, 43.2], [-0.18, 7.51, 43.22], [-9.88, 7.41, 42.31], [-0.79, 0.01, 42.31], [-3.79, 5.85, 41.52], [-0.77, 3.38, 41.52], [-3.76, 9.21, 40.73], [-0.74, 6.74, 40.73], [-10.45, 6.67, 39.78], [-1.37, 9.13, 39.78], [-11.09, 9.05, 38.83], [-2.01, 1.65, 38.83], [-5.01, 7.48, 38.04], [-1.98, 5.02, 38.04], [-11.03, 5.91, 37.25], [-1.95, 8.38, 37.25], [-11.67, 8.3, 36.3], [-2.58, 0.91, 36.3], [-6.25, 5.76, 35.36], [-3.22, 3.29, 35.36], [-0.17, 4.19, 34.57], [-3.19, 6.66, 34.57], [-0.14, 7.55, 33.78], [-3.16, 0.16, 33.78], [-0.75, 0.05, 32.86], [-9.84, 7.45, 32.89], [-1.34, 2.47, 31.95], [-4.35, 4.93, 31.94], [-1.35, 5.84, 30.95], [-4.35, 8.25, 30.88], [-1.26, 9.21, 30.34], [-10.35, 6.76, 30.43], [-1.81, 1.81, 29.59], [-4.88, 4.23, 29.61], [-2.7, 3.92, 28.44], [-5.8, 6.25, 28.38], [-11.56, 4.99, 27.7], [-7.42, 7.79, 48.89], [-7.38, 1.04, 47.53], [-10.5, 3.61, 47.55], [-8.22, 3.24, 46.51], [-5.18, 0.8, 46.47], [-8.72, 5.78, 45.88], [-5.75, 3.25, 45.72], [-8.71, 9.1, 45.07], [-11.71, 1.68, 45.13], [-8.7, 2.65, 44.12], [-5.62, 0.16, 44.1], [-9.26, 5.05, 43.2], [-6.24, 2.58, 43.22], [-3.82, 2.48, 42.31], [-6.85, 4.94, 42.31], [-9.85, 0.92, 41.52], [-6.82, 8.31, 41.52], [-9.82, 4.28, 40.73], [-6.79, 1.81, 40.73], [-4.4, 1.74, 39.78], [-7.43, 4.2, 39.78], [-5.03, 4.12, 38.83], [-8.06, 6.58, 38.83], [-11.06, 2.55, 38.04], [-8.04, 0.09, 38.04], [-4.98, 0.98, 37.25], [-8.01, 3.45, 37.25], [-5.61, 3.37, 36.3], [-8.64, 5.84, 36.3], [-0.19, 0.83, 35.36], [-9.28, 8.22, 35.36], [-6.22, 9.12, 34.57], [-9.25, 1.73, 34.57], [-6.19, 2.62, 33.78], [-9.22, 5.09, 33.78], [-6.81, 4.97, 32.89], [-3.79, 2.51, 32.86], [-7.36, 7.42, 31.98], [-10.4, 9.88, 31.95], [-7.41, 0.9, 30.8], [-10.4, 3.34, 30.98], [-7.34, 4.29, 30.44], [-4.31, 1.79, 30.34], [-7.89, 6.71, 29.7], [-10.9, 9.23, 29.59], [-8.71, 8.7, 28.44], [-11.74, 1.49, 28.48], [-5.32, 9.53, 27.43]], "largest_force_eV_per_A": 0.023}, "notes_on_the_results": {"warnings": ["In the slab of Sr₂NI, the elements' potentials have shifted from the bulk's by amounts that differ by 0.29 eV, and their mean places its edges.", "Sr₂NI's bare levels, and so the dipole, are those of its partly filled plane, and may be far from a real surface's. So may the line-up, where the crystals hardly bond.", "The joined cell has rearranged, moving an atom of Zn in ZnCl₂ by 2.0 Å, and another search could end elsewhere."]}, "run_times": ["structure search with the learned potential PET-MAD and D3 (192 atoms): 561 s on 16 vCPUs (AMD EPYC).", "r²SCAN+rVV10 potentials and edges of a bulk crystal in our DFT code, 2 runs (4 to 12 atoms): 5 to 7 s each on 16 vCPUs (AMD EPYC).", "HSE06 band edges of a bulk crystal in our DFT code, 2 runs (4 to 12 atoms): 7 to 11 s each on 16 vCPUs (AMD EPYC).", "r²SCAN+rVV10 relaxation of a slab in our DFT code, 5 runs (96 to 192 atoms): 37 to 690 s each on 16 vCPUs (AMD EPYC).", "r²SCAN+rVV10 single point of a slab in our DFT code, 5 runs (96 to 192 atoms): 37 to 389 s each on 16 vCPUs (Intel Xeon)."]}